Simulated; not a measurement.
{"reaction": "Cu(iPr-amd) + O → Cu(CH3CH(CH2)NC(CH3)NCH(CH3)CH3) + OH", "what": "Abstraction in the gas: O takes H from C.", "abbreviations": {"iPr-amd": "N,N'-diisopropylacetamidinate, C8H17N2"}, "about": "One reaction of two uncharged molecules in the gas. The first is a precursor for atomic layer or chemical vapour deposition, a fragment of one or the product of its earlier exchanges, and the other a co-reactant, etchant, by-product or radical that it may meet. Such reactions run where doses overlap, and are only analogues of those on a surface. The reaction was listed by rule, so the same pair may react faster in another way, and its molecules may never have been made. Each is taken as a monomer, though some, such as BH3 and many of Al's, dimerise. Formulas show which atoms are joined, and no multiple bonds.", "method": {"program": "PySCF 2.15.1, in Gaussian basis sets with density fitting. Elements beyond Kr have scalar-relativistic core potentials, and lighter ones no relativity.", "search": "The learned potential OrbMol-v2 searched each molecule's shapes, conformers and spins. It sought the path from random guesses with the bonds half made, and by drawing the free molecules together, and followed each saddle down on both sides. Isomers of one complex are taken to interconvert freely.", "structures": "The lowest few forms of each molecule and the lowest path's saddles were relaxed in ωB97X-D3(BJ), in def2-TZVP with def2-SVP on C and H. So were that path's intermediates, and the reactants' complex and the deepest one where the potential binds them by over 34 kJ/mol, in one whole spin. That functional also gave the harmonic vibrations (by finite differences), the dipoles, the Mayer bond orders and the Hirshfeld charges, whose free atoms are spherical, spin-restricted Hartree–Fock ones.", "energies": "Single points on those structures in def2-TZVPD, with no counterpoise correction. ωB97M-V is the main method, and each molecule has the spin that is lowest in it. Open shells are unrestricted, and so is a singlet saddle, pair's complex or molecule with a partly filled d shell, where ωB97X-D3(BJ) finds that lower. Those states were tested for stability only in that functional, from which the others start. The d⁰ molecules of Cr, Ru and Os were tested too, unless a doubt says otherwise, but are taken as open shells only where all four functionals prefer that by 8 kJ/mol or more, since exact exchange favours it. Other singlet molecules are restricted and untested. r²SCAN has no exact exchange, and usually puts barriers too low. Spin–orbit coupling is left out, but for the levels of free O, OH and halogen atoms, which are from separate first-order PBE0 runs in our DFT code.", "thermal_terms": "Ideal gases at 1 bar, of rigid rotors with unscaled harmonic vibrations, each in one conformer. The entropy of modes under about 100 cm⁻¹ is damped by Grimme's formula. All the methods share these terms.", "rates": "Transition-state theory from the free reactants over each saddle, with Eckart's tunnelling. That is in series with their meeting, as hard spheres 5 Å across, and with the products' parting, by detailed balance with such a meeting (or for a single product, with its falling apart at kT/h). They're forward rates, in the limit of high pressure, with any complex in a steady state. An error of 10 kJ/mol changes one eightfold at 300 °C. The shared entropies' error can be tenfold too, and isn't in the spread."}, "known_errors": ["Against measurements on small molecules, ωB97M-V missed three of our five marks. Its reaction enthalpies are off by 7 kJ/mol on average (8%) in 27 cases with no transition metal, which passed, and by 20 (24%) in 14 with one, which missed. Its 16 rates of abstraction are off threefold on average, which passed. Its 12 other rates are off twentyfold, and their changes between like cases by 106%, which missed. The worst are its only two of transition metals: Ti(NMe2)4 with NH3 is ten million times too slow, for no known reason, and Fe(CO)4 with H2, which changes spin, 20,000 times too fast. Its 20 activation energies are off by 7 kJ/mol (42%), which missed. In that order CCSD(T), which lacks that Ti case, is off by 6%, 16%, elevenfold, eightfold and 21%. Four more cases have no calculated rate. Nearly all the rates are of silanes and germanes, and none is of Mo, W, Ru, Rh or Ir, nor of an exchange between centres, a silylation, an addition to an oxo or a transfer of O.", "In 47 random cases with a rate, most of them small, a separate search from other random starts gave one over ten times higher in 1 (2%), by 300,000 times, and over ten times lower in 2.", "DFT refines only the potential's lowest saddle for a stage, unless that fails. "], "molecules": {"Cu(iPr-amd)": {"spin": "singlet", "reacting_bonds": ["C–H 1.10 Å, order 0.97"], "charges_e": ["Cu +0.36", "C -0.13"], "dipole_D": 0.46, "symmetry_number": 2}, "O": {"spin": "triplet", "dipole_D": 0.0, "symmetry_number": 1}, "Cu(CH3CH(CH2)NC(CH3)NCH(CH3)CH3)": {"spin": "doublet", "charges_e": ["Cu +0.43"], "dipole_D": 2.92, "symmetry_number": 1}, "OH": {"spin": "doublet", "reacting_bonds": ["O–H 0.98 Å, order 0.99"], "charges_e": ["O -0.17"], "dipole_D": 1.75, "symmetry_number": 1}}, "of_which_zero_point_kJ_mol": -11.1, "reaction_entropy_at_298_K_J_mol_K": 17.6, "paths": [{"whole_spin": "triplet", "tries": 224, "path": "The lowest found. A lower one may exist.", "stages": [{"saddle_between": "the reactants' complex and the products' complex, by descents on the potential, whose saddle is like this one", "imaginary_mode_cm-1": "1933i", "enthalpy_over_the_free_reactants_at_298_K_kJ_mol": {"ωB97M-V": -184.2, "PW6B95-D3(BJ)": -200.1, "PBE0-D3(BJ)": -214.3, "r²SCAN-D4": -275.5, "signs": "agree"}, "of_which_zero_point_kJ_mol": -9.4, "entropy_at_298_K_J_mol_K": -143.5, "parting": ["C–H 1.30 Å, order 0.58"], "forming": ["O–H 1.22 Å, order 0.44"], "other_bonds_between_the_two": ["Cu–O 1.80 Å, order 0.95"], "charge_on_the_first_reactants_atoms_e": 0.46, "spin_on_them": 1.38, "structure_Å": "Cu 0.00 0.00 0.00; C -3.52 -0.93 -1.26; H -3.71 -2.01 -1.12; H -4.36 -0.37 -0.83; H -3.49 -0.72 -2.34; C -2.22 -0.53 -0.61; N -1.39 -1.38 0.00; C -1.05 -2.74 -0.38; H -1.90 -3.42 -0.14; C -0.72 -2.86 -1.87; H -1.58 -2.58 -2.50; H -0.43 -3.89 -2.13; H 0.13 -2.20 -2.12; C 0.15 -3.11 0.48; H -0.07 -3.13 1.56; H 0.71 -3.99 0.14; H 0.98 -2.11 0.39; N -1.76 0.71 -0.55; C -2.46 1.88 -1.03; H -3.15 1.60 -1.84; C -3.27 2.52 0.10; H -3.81 3.41 -0.25; H -2.60 2.82 0.92; H -4.01 1.81 0.51; C -1.44 2.86 -1.61; H -1.93 3.77 -1.99; H -0.72 3.16 -0.83; H -0.88 2.40 -2.44; O 1.47 -0.99 0.32"}], "lowest_complexes_found": [{"what": "the products' complex", "enthalpy_over_the_free_reactants_at_298_K_kJ_mol": {"ωB97M-V": -283.6, "PW6B95-D3(BJ)": -287.6, "PBE0-D3(BJ)": -302.0, "r²SCAN-D4": -354.0, "range": "70.4 kJ/mol, 23% of their mean size", "signs": "agree"}, "entropy_at_298_K_J_mol_K": -98.7, "parting": ["C–H 5.58 Å, order 0.00"], "forming": ["O–H 0.96 Å, order 0.95"], "other_bonds_between_the_two": ["Cu–O 1.78 Å, order 1.06"], "charge_on_the_first_reactants_atoms_e": 0.5, "spin_on_them": 1.85}, {"what": "the reactants' complex", "enthalpy_over_the_free_reactants_at_298_K_kJ_mol": {"ωB97M-V": -249.9, "PW6B95-D3(BJ)": -256.9, "PBE0-D3(BJ)": -267.3, "r²SCAN-D4": -326.1, "range": "76.2 kJ/mol, 28% of their mean size", "signs": "agree"}, "entropy_at_298_K_J_mol_K": -110.9, "parting": ["C–H 1.10 Å, order 0.96"], "forming": ["O–H 3.51 Å, order 0.00"], "other_bonds_between_the_two": ["Cu–O 1.76 Å, order 1.12"], "charge_on_the_first_reactants_atoms_e": 0.36, "spin_on_them": 0.86}]}], "rates": {"°C": [100, 200, 300, 400], "log10_rate_constant_cm3_per_molecule_and_s": {"ωB97M-V": [-9.2, -9.2, -9.1, -9.1], "PW6B95-D3(BJ)": [-9.2, -9.2, -9.1, -9.1], "PBE0-D3(BJ)": [-9.2, -9.2, -9.1, -9.1], "r²SCAN-D4": [-9.2, -9.2, -9.1, -9.1], "range": [0.0, 0.0, 0.0, 0.0]}, "ωB97M-V_log10_chance_per_collision": [0.0, 0.0, 0.0, 0.0], "ωB97M-V_limited_at_300_°C_by": "the reactants' meeting, so this is only a ceiling, and the need to line up can make the real rate far lower", "ωB97M-V_tunnelling_factor_at_the_highest_saddle": [1.0, 1.0, 1.0, 1.0]}, "doubts": ["Some of these results are doubtful; see the notes after them."], "notes_on_the_results": {"doubts": ["Its highest saddle lies below the free reactants in electronic energy, where transition-state theory overstates the rate. No barrier was sought on the way into the complex before it.", "At 100 °C and 1 bar a complex's free energy in ωB97M-V is 207 kJ/mol under both the free reactants' and the products'. So once collisions have cooled it the pair can be held there, and the products may come far more slowly than this rate, which counts only free reactants."]}, "run_times": ["search over shapes, conformers and spins, with the learned potential OrbMol-v2, 2 runs (27 to 28 atoms): 116 to 133 s each on 16 vCPUs (AMD EPYC).", "ωB97X-D3(BJ) relaxations and vibrations, and single points in four functionals, in PySCF, 3 runs (27 to 28 atoms): 2,602 to 4,356 s each on 16 vCPUs (AMD EPYC, Intel Xeon).", "ωB97X-D3(BJ) relaxations and vibrations, and single points in four functionals, in PySCF, 2 runs (1 to 2 atoms): 5 to 7 s each on 4 vCPUs (AMD EPYC).", "search over shapes, conformers and spins, with the learned potential OrbMol-v2 (2 atoms): 9 s on 4 vCPUs (Intel Xeon).", "search for a reaction's path, with the learned potential OrbMol-v2, 2 runs (29 atoms): 752 to 1,149 s each on 16 vCPUs (AMD EPYC, Intel Xeon).", "ωB97X-D3(BJ) saddle search and vibrations, and single points in four functionals, in PySCF (29 atoms): 5,156 s on 16 vCPUs (AMD EPYC).", "ωB97X-D3(BJ) relaxation of a complex, its vibrations, and single points in four functionals, in PySCF, 2 runs (29 atoms): 6,318 to 6,664 s each on 16 vCPUs (AMD EPYC)."]}